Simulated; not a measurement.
{"formula": "BaAu2SnSe4", "space_group": "C222_1", "property": "band gap", "method": {"name": "HSE06, without phonons or spin–orbit coupling, but for the values that name the coupling", "program": "dft", "known_error": "In our tests on 150 semiconductors to which it gave 1 to 4 eV, HSE06 missed the measured gap by 0.3 eV on average, and was up to about 1 eV too narrow in ionic ones."}, "notes": ["The change that spin–orbit coupling makes to the gap is from HSE06 made self-consistent with it.", "In our tests on 16 gaps under 4 eV, HSE06 with the coupling was 0.2 eV narrower than measured on average, and it can be 1 eV narrower in an ionic crystal.", "Coordinates of k are in the reciprocal axes of the conventional cell."], "caution": "The crystal's structure or ground state is in some doubt; see the notes after the results.", "values": {"band_gap_eV": 1.37, "gap_type": "indirect, but nearly direct", "valence_top_at": "zone-boundary point k = (0, 1, 0)", "conduction_bottom_at": "Γ", "least_direct_gap_eV": 1.39, "least_direct_gap_at": "zone-boundary point k = (0, 1, 0)", "band_gap_with_spin_orbit_eV": 1.32, "least_direct_gap_with_spin_orbit_eV": 1.34}, "structure": {"cell": {"a": 6.977, "b": 11.392, "c": 11.334}, "sites": [["Ba", "4b", 0, 0.2214, 0.25], ["Au", "8c", 0.012, 0.0907, 0.5936], ["Sn", "4a", 0.4893, 0, 0], ["Se", "8c", 0.2081, 0.3185, 0.9999], ["Se", "8c", 0.2221, 0.4871, 0.3144]], "relaxed_in": "r²SCAN+rVV10", "starting_structure": "a guess, made by putting other elements into another crystal's structure, and relaxing or resizing it with learned potentials"}, "ground_state": {"method": "r²SCAN+rVV10", "program": "dft", "energy_above_hull_meV_per_atom": 0, "band_gap_eV": 0.94, "band_gap_with_spin_orbit_eV": 0.88, "magnetic_order": "none"}, "notes_on_the_results": {"notes": ["The remaining notes are on the crystal's structure and ground state.", "Learned potentials relaxed some other structures of this formula and put them higher, and DFT didn't calculate them, so one may still be lower."]}, "run_times": {"this_property": ["HSE06 single point with band energies (16 atoms, 32 k-points, bands at 2 k-points): 1.9 min on 16 vCPUs (AMD EPYC).", "HSE06 single point (16 atoms, 12 k-points): 30 s on 16 vCPUs (AMD EPYC).", "HSE06+SOC single point (16 atoms, 12 k-points): 1.9 min on 32 vCPUs (AMD EPYC).", "Together these used 99 vCPU-minutes."]}}